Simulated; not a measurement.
{"property": "how strain changes a point defect's energies", "host": "rhombohedral LaAlO3", "formula": "LaAlO3", "defect": "Mg on a site of Al paired with Sr on a site of La", "symbol": "Mg_Al–Sr_La", "method": "Plane-wave PAW DFT, in a supercell of 160 sites with one k-point away from Γ, Gaussian smearing of 0.01 eV and no symmetry, at 0 K and without vibrations, dispersion or spin–orbit coupling. Each charge starts from its own lowest site, structure and spin, which a search of many sites, rebonded shapes and random moves had found in r²SCAN and HSE06, without strain and with an older build. HSE06 relaxed the atoms to 0.005 eV/Å without strain, and to 0.01 at each strain of the series. DD-r²SCAN and r²SCAN each moved the atoms again, without strain. Each method has its own lattice and elastic constants, and its cutoff's middle is 510 eV in HSE06, 570 eV in DD-r²SCAN and 570 eV in r²SCAN. DD-r²SCAN is a dielectric-dependent global hybrid on r²SCAN, whose 22.6% of exact exchange is the inverse of r²SCAN's optical permittivity. Each relaxed cell was searched for lower electronic states. A strained one starts from the unstrained structure and magnetic order, so another form may come lower under strain. Dipoles come from the stress less the perfect supercell's, averaged over the defect's own symmetry. Charged formation energies have Kumagai and Oba's correction, with r²SCAN's static permittivity and its slope in the strain. Their dipoles take the band edge's own slope, in place of the program's estimated offset.", "known_error": "Against measurements, and as a share of their mean size, HSE06 missed the volumes of 12 dopants in Si, Ge, GaAs and diamond by 20% on average, the pressure shifts of 16 levels in Si, Ge, GaAs and InP by 19%, and the traceless dipoles of 6 defects in Si and diamond by 26%, with every clear sign right. Most of those levels' shifts are largely the band's own. No other host was checked, and so no oxide or nitride.", "definitions": "Strain and stress are positive in tension. The conventional cell's a lies along x and its b in the plane of x and y, and tensors are listed as xx, yy, zz, yz, xz and xy. The elastic dipole is minus the formation energy's slope in the strain, with the atoms' chemical potentials fixed. The relaxation volume is that energy's slope in the pressure, where 1 Å³ is 6.24 meV/GPa. It's the crystal's change of volume at a fixed number of sites. An atom's listed neighbours are only its nearest, and may leave out bonds that are over about a tenth longer. A charged defect's values depend on where its electrons go, and have the Fermi level tied to the valence band's top unless they name the conduction band. Where a strain splits either edge, dipoles and slopes take its mean, while the series takes the highest valence state and the lowest conduction one. Under biaxial strain the crystal is a film on the named plane with a free face, and under uniaxial stress a bar along the named direction with free sides, both by linear elasticity. Slopes are for the printed orientation under each equivalent plane or direction. The series takes at each sign the one that lowers the energy most, as if the defect could turn. Each charge is oriented and turned by itself, so the difference of two charges' printed slopes needn't be a level's. The values hold only for the printed form and its copies under the host's symmetry. Any form on an unlike site or along an unlike bond wasn't strained, though it can lie close in energy and have slopes of the other sign.", "notes": ["This host's stress is far from linear in a strain of 1%, so its elastic constants, and the volumes and slopes that rest on them, are rough.", "At the charge -2: In the search this pair lay above its separated parts at every Fermi level, so it isn't bound, and would last only while they can't move.", "By the search it can also take the charge +1 and +2, at which it wasn't strained.", "The series has no value for the charge 0 at a biaxial strain of -2% and a biaxial strain of -1%, since the whole supercell distorted, so the strained host may not be stable around it.", "At a biaxial strain of -2% in HSE06, the charge -2 may have changed its form, as its energy is 228 meV higher than the stresses account for.", "The series has no value for the charge -2 at a biaxial strain of -1%, since the whole supercell distorted, so the strained host may not be stable around it."], "host_crystal": {"space_group": "R-3c", "a_b_c_Å": {"HSE06": [5.359, 5.359, 13.07], "DD-r²SCAN": [5.341, 5.341, 13.046], "r²SCAN": [5.369, 5.369, 13.111]}, "volume_per_atom_Å3": {"HSE06": 10.83, "DD-r²SCAN": 10.74, "r²SCAN": 10.91}, "bulk_modulus_GPa": {"HSE06": 200, "DD-r²SCAN": 211, "r²SCAN": 200}, "elastic_constants_in_HSE06_GPa": {"C11": 333, "C12": 166, "C13": 95, "C14": 47, "C24": -47, "C33": 425, "C44": 115, "C56": 47, "C66": 83}, "band_gap_eV": {"HSE06": 5.46, "DD-r²SCAN": 6.22, "r²SCAN": 4.39}, "gap_under_pressure_meV_per_GPa": {"HSE06": -9.1, "DD-r²SCAN": -8.3, "r²SCAN": -5.9}, "dipole_to_add_per_unit_charge_for_the_conduction_band_in_HSE06_eV": [-3.9, -3.9, 2.6, 0.0, 0.0, 0.0]}, "states": [{"charge": 0, "net_spin_μB": 0, "structure_in_HSE06": {"point_group_within_0.1_Å": "1", "in_words": "One Mg has 5 O at 1.96 to 1.99 Å and 1 O at 2.20 Å, and lies on a site of Al, which in the perfect crystal has 6 neighbours at a mean 1.90 Å. One Sr has 12 O at 2.56 to 2.91 Å, 7 Al at 3.23 to 3.34 Å, 1 Mg at 3.38 Å and 3 La at 3.71 to 3.73 Å, and lies on a site of La, which in the perfect crystal has 12 neighbours at a mean 2.68 Å. The host's other largest moves are O by 0.73 Å and O by 0.50 Å.", "nearest_atoms_Å": ["Sr -1.39 -0.80 -0.55", "Mg 1.39 0.80 0.55", "O 1.57 2.37 1.71", "O 2.87 1.41 -0.59", "O 2.65 -0.29 1.64", "O -0.09 0.03 1.63", "O 0.05 1.74 -0.58", "O 1.44 -0.82 -0.94", "O -2.63 -3.02 -0.52", "O -2.64 1.44 -0.54", "O -2.78 -1.45 -2.75", "O -1.19 0.76 -2.75", "O -2.79 -0.16 1.67", "O -1.17 -2.40 1.70", "O -0.09 -1.84 -2.77", "O -4.20 -0.79 -0.54", "O 0.07 -3.29 -0.50", "La -1.31 2.24 1.61", "Al -4.00 0.74 0.56", "Al -4.01 -2.34 -1.62"]}, "Bader_charges_and_volumes_in_HSE06": "Mg +1.74 e and 4.2 Å³; Sr +1.62 e and 15.0 Å³; the perfect host's Al +2.59 e and 3.1 Å³; the perfect host's La +2.19 e and 16.3 Å³; the perfect host's O -1.59 e and 11.6 Å³", "elastic_dipole_eV": {"HSE06": [16.9, 17.6, 11.7, -4.6, 3.2, 2.7], "DD-r²SCAN": [17.2, 17.3, 11.3, -5.0, 3.6, 2.8], "r²SCAN": [16.3, 16.8, 10.8, -4.8, 3.4, 2.8]}, "relaxation_volume_Å3": {"HSE06": 12.4, "DD-r²SCAN": 11.7, "r²SCAN": 11.8}, "slopes_of_the_formation_energy": {"meV_per_%_of_biaxial_strain": {"(0 0 1)": {"HSE06": -293, "DD-r²SCAN": -295, "r²SCAN": -284}}, "meV_per_%_of_strain_under_uniaxial_stress": {"[1 0 0]": {"HSE06": -88, "DD-r²SCAN": -99, "r²SCAN": -91}, "[1 1 0]": {"HSE06": -72, "DD-r²SCAN": -72, "r²SCAN": -69}, "[0 1 0]": {"HSE06": -33, "DD-r²SCAN": -37, "r²SCAN": -31}}}}, {"charge": -2, "net_spin_μB": 0, "structure_in_HSE06": {"point_group_within_0.1_Å": "1", "in_words": "One Mg has 6 O at 1.98 to 2.01 Å, and lies on a site of Al, which in the perfect crystal has 6 neighbours at a mean 1.90 Å. One Sr has 12 O at 2.54 to 2.91 Å, 1 Mg at 3.25 Å and 7 Al at 3.27 to 3.29 Å, and lies on a site of La, which in the perfect crystal has 12 neighbours at a mean 2.68 Å.", "nearest_atoms_Å": ["Sr -1.33 -0.77 -0.54", "Mg 1.33 0.77 0.54", "O 1.21 -0.86 -0.59", "O -0.15 0.17 1.73", "O 0.05 1.78 -0.61", "O 2.63 -0.21 1.70", "O 1.56 2.41 1.67", "O 2.86 1.40 -0.59", "O -2.63 1.44 -0.55", "O -2.62 -3.00 -0.56", "O -1.17 -2.35 1.66", "O -1.17 0.80 -2.77", "O -0.08 -1.73 -2.78", "O -2.79 -1.41 -2.76", "O -2.83 -0.15 1.69", "O -4.22 -0.78 -0.54", "O 0.09 -3.30 -0.56", "Al 1.33 -2.33 -1.65", "Al -1.34 -0.78 -3.81", "Al -1.36 -0.78 2.73"]}, "Bader_charges_and_volumes_in_HSE06": "Mg +1.74 e and 4.0 Å³; Sr +1.61 e and 14.7 Å³", "elastic_dipole_eV": {"HSE06": [9.5, 10.3, 11.5, 0.1, -0.1, -0.8], "DD-r²SCAN": [9.4, 10.2, 11.4, 0.1, -0.1, -0.8], "r²SCAN": [9.0, 9.8, 10.8, 0.1, -0.2, -0.5]}, "relaxation_volume_Å3": {"HSE06": 8.3, "DD-r²SCAN": 7.8, "r²SCAN": 7.9}, "relaxation_volume_with_the_Fermi_level_at_the_conduction_band_Å3": {"HSE06": 11.2, "DD-r²SCAN": 10.5, "r²SCAN": 9.8}, "slopes_of_the_formation_energy": {"meV_per_%_of_biaxial_strain": {"(0 0 1)": {"HSE06": -147, "DD-r²SCAN": -146, "r²SCAN": -140}}, "meV_per_%_of_strain_under_uniaxial_stress": {"[1 0 0]": {"HSE06": -25, "DD-r²SCAN": -27, "r²SCAN": -24}, "[1 1 0]": {"HSE06": -26, "DD-r²SCAN": -28, "r²SCAN": -30}, "[0 1 0]": {"HSE06": -46, "DD-r²SCAN": -48, "r²SCAN": -40}}}}], "levels": [{"transition": "(0/-2)", "notes": ["In r²SCAN it lies outside the gap."], "above_the_valence_band_eV": {"HSE06": 0.54, "DD-r²SCAN": 0.85, "r²SCAN": -0.3}, "growth_of_its_distance_from_the_valence_band_meV_per_GPa": {"HSE06": -13, "DD-r²SCAN": -12, "r²SCAN": -12}, "growth_of_its_distance_from_the_conduction_band_meV_per_GPa": {"HSE06": 4, "DD-r²SCAN": 4, "r²SCAN": 6}}], "agreement_of_the_methods": "Each of the defect's volumes and slopes has 3 methods. Of the 13 that aren't close to zero, they agree on every sign, and their range is a median 11% of the largest size. They agree on the order of the charges' volumes.", "series_in_HSE06": {"hydrostatic_pressure": {"volume_change_%": [-1.5, 0.0, 1.5], "pressure_GPa": [3.1, 0.0, -2.89], "band_gap_eV": [5.426, 5.456, 5.486], "charge_0": {"change_in_formation_energy_meV": [230, 0, -234], "mean_distance_from_Mg_to_its_6_nearest_O_Å": [2.002, 2.016, 2.03], "mean_distance_from_Sr_to_its_10_nearest_O_Å": [2.697, 2.709, 2.721]}, "charge_-2": {"change_in_formation_energy_meV": [153, 0, -155], "mean_distance_from_Mg_to_its_6_nearest_O_Å": [1.982, 1.997, 2.012], "mean_distance_from_Sr_to_its_9_nearest_O_Å": [2.664, 2.676, 2.689]}, "(0/-2)_above_the_valence_band_eV": [0.498, 0.536, 0.576]}, "biaxial_strain_on_(0 0 1)": {"strain_%": [-2.0, -1.0, 0.0, 1.0, 2.0], "stress_GPa": [-9.81, -4.72, 0.0, 4.4, 8.5], "volume_change_per_unit_strain": 1.55, "band_gap_eV": [5.244, 5.36, 5.456, 5.516, 5.526], "rise_of_the_valence_top_beyond_its_mean_slope_meV": [13, 3, 0, 23, 87], "charge_0": {"change_in_formation_energy_meV": [null, null, 0, -304, -624], "mean_distance_from_Mg_to_its_6_nearest_O_Å": [null, null, 2.016, 2.032, 2.048], "mean_distance_from_Sr_to_its_10_nearest_O_Å": [null, null, 2.709, 2.716, 2.724]}, "charge_-2": {"change_in_formation_energy_meV": [226, null, 0, -198, -486], "mean_distance_from_Mg_to_its_6_nearest_O_Å": [1.97, null, 1.997, 2.014, 2.03], "mean_distance_from_Sr_to_its_9_nearest_O_Å": [2.707, null, 2.676, 2.681, 2.686]}, "(0/-2)_above_the_valence_band_eV": [null, null, 0.536, 0.589, 0.605]}, "uniaxial_stress_along_[1 0 0]_unless_another_is_named": {"strain_%": [-1.0, 0.0, 1.0], "stress_GPa": [-2.82, 0.0, 3.0], "volume_change_per_unit_strain": 0.34, "band_gap_eV": [4.99, 5.456, 5.163], "rise_of_the_valence_top_beyond_its_mean_slope_meV": [78, 0, 32], "charge_0": {"direction": ["[0 1 0]", null, "[1 0 0]"], "change_in_formation_energy_meV": [53, 0, -63], "mean_distance_from_Mg_to_its_6_nearest_O_Å": [2.014, 2.016, 2.016], "mean_distance_from_Sr_to_its_10_nearest_O_Å": [2.718, 2.709, 2.722]}, "charge_-2": {"direction": ["[1 0 0]", null, "[0 1 0]"], "change_in_formation_energy_meV": [-133, 0, -114], "mean_distance_from_Mg_to_its_6_nearest_O_Å": [1.994, 1.997, 2.002], "mean_distance_from_Sr_to_its_9_nearest_O_Å": [2.682, 2.676, 2.685]}, "(0/-2)_above_the_valence_band_eV": [0.443, 0.536, 0.51]}}, "run_times": ["HSE06 relaxation and search for lower states of the perfect supercell, in the DFT code (160 atoms): 37 s on one H200.", "HSE06 relaxation and search for lower states, in the DFT code, 2 runs (160 atoms): 33 to 48 s each on one H100.", "HSE06 relaxations and searches for lower states under strain of the perfect supercell, in the DFT code, 4 runs (160 atoms): 52 to 96 s each on one H200.", "HSE06 relaxations and searches for lower states under strain, in the DFT code, 2 runs (160 atoms): 240 to 241 s each on one H100.", "DD-r²SCAN relaxation and search for lower states of the perfect supercell, in the DFT code (160 atoms): 49 s on one H200.", "DD-r²SCAN relaxation and search for lower states, in the DFT code, 2 runs (160 atoms): 43 to 63 s each on one H100.", "r²SCAN relaxation and search for lower states of the perfect supercell, in the DFT code (160 atoms): 339 s on 8 vCPUs (AMD EPYC).", "r²SCAN relaxation and search for lower states, in the DFT code, 2 runs (160 atoms): 306 to 332 s each on 8 vCPUs (AMD EPYC 9755)."]}